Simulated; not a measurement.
{"material": "P4₂/mnm TiO₂(100) on I-43m Ca₄Al₆O₁₃(100)", "family": "junctions of semiconductors and insulators", "design": {"substrate": "Ca4Al6O13", "film": "TiO2", "fit": 1}, "method": "One abrupt interface between two stoichiometric slabs in vacuum, at 0 K, with the film strained to the substrate. Indices are on the axes of each space group's standard setting. Each crystal was relaxed beforehand in r²SCAN+rVV10 in VASP. The learned potential PET-MAD ranked its faces and endings, and with D3 chose the arrangement, and but for magnetic metals and some other magnets set the film's thinning and inner displacements and each slab's far face, which DFT holds as they are. r²SCAN+rVV10 in our DFT code (PAW, 480 eV, dipole correction) relaxed up to 6 Å on each side of the interface, and the same atoms of each slab alone, for up to three pairs of endings. The values are those of the pair with the highest work of separation less the cost of its two cuts, which is the potential's less what the bare slabs gain in DFT. Band edges are those of the unstrained bulk crystals in HSE06, plus any spin–orbit shift from r²SCAN in VASP, lined up by the atoms' potentials in each slab's middle, and followed to the interface along any field there.", "check_against_measurements": {"summary": "The valence offsets were compared with published measurements on 103 pairs, whatever face was measured, and the conduction offsets on 40, many of them derived from measured gaps. They were 0.91 and 0.93 eV off (root mean square). Half of the valence offsets were within 0.38 eV, but 19 missed by over 1 eV, and the worst by 3.9 eV. Sorted afterwards, those with a face that is said to be made neutral by a partly filled plane, or with a warning of a field, did no better than predicting no change, and those with a gap of over 6 eV were about 1.2 eV off. The work and the dipole are unchecked. About a fifth of the library was added after this comparison: most of its magnets, ordered alloys and semimetals, every crystal of over 24 atoms, and those with Pr, Nd or a noble gas.", "properties": {"valence offset": {"bar": "missed, with a mean error in a change of 0.92 eV, against a bar of 0.35 and 1.76 for predicting no change", "least_change_taken_as_resolved": "0.95 eV"}, "conduction offset": {"bar": "missed, with a mean error in a change of 0.70 eV, against a bar of 0.35 and 1.42 for predicting no change", "least_change_taken_as_resolved": "0.95 eV"}}}, "warnings": ["Nothing tests how far the two crystals would react in time, or whether this interface could be grown. Other faces, endings or oxygen contents can give very different values."], "caution": "Some of these results are doubtful; see the notes after them.", "substrate": {"formula": "Ca4Al6O13", "space_group": "I-43m", "lattice_lengths_A": [8.784, 8.784, 8.784], "face": "(100)", "cells_in_the_ending": 1, "outer_planes_before_relaxing": "CaO, Al at 1.0 Å, CaO₃ at 1.9 Å, O₂ at 2.4 Å (the cut goes through a plane of Ca₂O₄, and leaves it partly filled, with CaO)", "on_the_relaxed_bare_face": "each element's outermost atom lies at a depth of 0.0 Å for O, 0.1 Å for Ca and 0.6 Å for Al", "hse06_gap_eV": 5.6, "r2scan_rvv10_gap_without_spin_orbit_coupling_eV": 4.43, "spin_orbit_coupling_included": false, "bare_ionisation_energy_eV": 6.26, "bare_electron_affinity_eV": 0.67}, "film": {"formula": "TiO2", "space_group": "P4_2/mnm", "lattice_lengths_A": [4.587, 4.587, 2.957], "face": "(100)", "cells_in_the_ending": 1, "outer_planes_before_relaxing": "O, Ti at 0.9 Å, O at 1.8 Å, O at 2.3 Å", "on_the_relaxed_bare_face": "each element's outermost atom lies at a depth of 0.0 Å for O and 1.0 Å for Ti", "note": "The lattice lengths are the unstrained crystal's, and the bare levels the strained film's.", "hse06_gap_eV": 3.37, "r2scan_rvv10_gap_without_spin_orbit_coupling_eV": 2.21, "spin_orbit_coupling_included": false, "bare_ionisation_energy_eV": 8.35, "bare_electron_affinity_eV": 4.97}, "fit": "6 cells of TiO₂(100) on 1 of Ca₄Al₆O₁₃(100), with [010] along [001], in 77.2 Å² and 259 atoms; the film is strained by −1.0% and −4.3% in the plane and +3.3% along its normal", "values": {"valence_offset_eV": -0.8, "conduction_offset_eV": -3.02, "work_of_separation_J_per_m2": 1.06, "shortest_distance_across_A": 1.73, "interface_dipole_eV": 1.28, "alignment": "staggered (type II), with the lower conduction edge in TiO₂ and the higher valence edge in Ca₄Al₆O₁₃"}, "standard_errors": {}, "definitions": {"valence_offset_eV": "The film's valence edge less the substrate's.", "conduction_offset_eV": "The film's conduction edge less the substrate's.", "work_of_separation_J_per_m2": "The energy to part the interface into two relaxed slabs, with the film still strained.", "shortest_distance_across_A": "The shortest distance between an atom of the substrate and one of the film.", "interface_dipole_eV": "How far joining raises the film's levels against the substrate's, from where a common vacuum level puts them."}, "search": ["the learned potential PET-MAD, with D3's dispersion, relaxed 32 placings, and has a work of separation of 1.22 J/m² for this one", "Ca₄Al₆O₁₃ ends, before relaxing and in one cell of its face, in CaO, Al at 1.0 Å, CaO₃ at 1.9 Å, O₂ at 2.4 Å (the cut goes through a plane of Ca₂O₄, and leaves it partly filled, with CaO)", "TiO₂ ends, before relaxing and in one cell of its face, in O, Ti at 0.9 Å, O at 1.8 Å, O at 2.3 Å"], "other_endings": [], "bonding": "shortest distance across 1.73 Å (Ti–O, the film's atom first); contacts within 1.17 times their covalent radii and 0.7 Å of both atoms' shortest: Ti–O 1.3 per nm² at 1.73 Å, O–Al 1.3 per nm² at 1.86 Å, O–Ca 3.9 per nm² at 2.33–2.53 Å", "structure": {"cell_A": [[8.784, 0.0, 0.0], [0.0, 8.784, 0.0], [0.0, 0.0, 56.0]], "symbols": "O Ca Al Ca O O O O O Al Al Al Al O O O O O O O Ca Ca Al Al Ca Ca O O O O O O Al Al Al Al O O O O O O O Ca Ca Al Al Ca Ca O O O O O O Al Al Al Al O O O O O O O Ca Ca Al Al Ca Ca O O O O O O Al Al Al Al O O O O O O O Ca Ca Al Al Ca Ca O O O O O O Al Al Al Al O O O O O O Ca Al Ca O O Ti O O Ti O O Ti O O Ti O O Ti O O Ti O O Ti O O Ti O O Ti O O Ti O O Ti O O Ti O O Ti O O Ti O O Ti O O Ti O O Ti O O Ti O O Ti O O Ti O O Ti O O Ti O O Ti O O Ti O O Ti O O Ti O O Ti O O Ti O O Ti O O Ti O O Ti O O Ti O O Ti O O Ti O O Ti O O Ti O O Ti O O Ti O O Ti O O Ti O O Ti O O Ti O O Ti O O Ti O O Ti O O Ti O O Ti O O Ti O", "substrate_atoms": 115, "positions_from_the_learned_potential_A": [[0.8, 2.04, 6.9], [3.03, 1.89, 6.97], [0.29, 3.56, 7.47], [7.35, 1.17, 8.1], [4.99, 1.2, 7.99], [7.48, 3.46, 8.06], [1.29, 4.85, 7.9], [3.2, 3.09, 8.72], [5.71, 5.69, 8.56], [6.62, 4.37, 9.28], [4.61, 6.43, 9.57], [2.23, 4.42, 9.3], [4.48, 2.11, 9.41], [8.44, 0.33, 9.75], [3.15, 5.72, 10.07], [5.65, 3.17, 10.15], [3.62, 1.18, 10.64], [5.22, 7.58, 10.66], [1.28, 3.7, 10.6], [7.58, 5.14, 10.54], [7.53, 7.42, 10.76], [1.32, 1.42, 10.74], [0.0, 4.4, 11.56], [4.39, 8.78, 11.65], [2.99, 5.71, 12.42], [5.78, 3.04, 12.42], [0.77, 5.64, 12.54], [8.02, 3.18, 12.56], [3.18, 7.94, 12.6], [5.58, 0.81, 12.62], [7.55, 7.55, 13.01], [1.23, 1.23, 13.01], [2.2, 8.78, 13.79], [0.0, 2.2, 13.79], [6.59, 0.0, 13.79], [0.0, 6.59, 13.79], [4.39, 4.39, 13.79], [7.55, 1.23, 14.58], [1.23, 7.55, 14.58], [8.0, 5.62, 15.02], [0.79, 3.16, 15.02], [5.62, 8.0, 15.02], [3.16, 0.79, 15.02], [3.04, 3.04, 15.14], [5.74, 5.74, 15.14], [4.39, 0.0, 15.99], [0.0, 4.39, 15.99], [7.43, 1.35, 16.84], [1.35, 7.43, 16.84], [5.18, 1.23, 16.96], [3.6, 7.55, 16.96], [7.55, 3.6, 16.96], [1.23, 5.18, 16.96], [3.16, 3.16, 17.4], [5.62, 5.62, 17.4], [6.59, 4.39, 18.19], [4.39, 6.59, 18.19], [2.2, 4.39, 18.19], [4.39, 2.2, 18.19], [0.0, 0.0, 18.19], [3.16, 5.62, 18.97], [5.62, 3.16, 18.97], [3.6, 1.23, 19.41], [5.18, 7.55, 19.41], [1.23, 3.6, 19.41], [7.55, 5.18, 19.41], [7.43, 7.43, 19.53], [1.35, 1.35, 19.53], [0.0, 4.39, 20.38], [4.39, 0.0, 20.38], [3.04, 5.74, 21.23], [5.74, 3.04, 21.23], [0.79, 5.62, 21.35], [8.0, 3.16, 21.35], [3.16, 8.0, 21.35], [5.62, 0.79, 21.35], [7.55, 7.55, 21.79], [1.23, 1.23, 21.79], [2.2, 8.78, 22.58], [0.0, 2.2, 22.58], [6.59, 0.0, 22.58], [0.0, 6.59, 22.58], [4.39, 4.39, 22.58], [7.55, 1.23, 23.36], [1.23, 7.55, 23.36], [8.01, 5.64, 23.8], [0.77, 3.2, 23.78], [5.57, 7.93, 23.76], [3.2, 0.76, 23.8], [3.02, 3.01, 23.85], [5.79, 5.68, 24.03], [4.4, 8.73, 24.79], [0.02, 4.43, 24.78], [7.48, 1.48, 25.65], [1.22, 7.48, 25.62], [5.22, 1.15, 25.75], [3.56, 7.57, 25.86], [7.51, 3.76, 25.73], [1.27, 5.19, 25.74], [3.3, 3.3, 26.01], [5.71, 5.8, 26.32], [6.7, 4.54, 27.1], [4.22, 6.37, 26.88], [2.18, 4.3, 26.92], [4.44, 2.22, 26.88], [0.3, 0.37, 26.62], [3.23, 5.4, 27.88], [5.61, 3.29, 27.67], [3.52, 1.63, 28.22], [1.2, 3.48, 28.11], [7.76, 5.25, 28.27], [1.39, 1.22, 28.3], [0.06, 4.29, 29.16], [4.12, 3.48, 29.33], [7.84, 3.22, 30.16], [3.3, 0.4, 49.1], [3.86, 7.72, 48.14], [5.05, 0.41, 47.39], [2.76, 7.72, 46.68], [1.71, 0.4, 45.85], [5.24, 7.72, 44.98], [3.05, 0.4, 44.34], [3.94, 7.72, 43.46], [4.84, 0.4, 42.58], [2.65, 7.72, 41.98], [1.74, 0.4, 41.09], [5.23, 7.71, 40.21], [3.03, 0.4, 39.61], [3.94, 7.72, 38.72], [4.84, 0.4, 37.84], [2.65, 7.72, 37.24], [1.74, 0.4, 36.35], [5.25, 7.72, 35.46], [3.04, 0.4, 34.85], [3.86, 7.72, 34.08], [4.91, 0.39, 33.13], [2.84, 7.7, 32.41], [1.74, 0.38, 31.74], [5.47, 7.73, 30.68], [7.7, 0.4, 49.1], [8.25, 7.72, 48.14], [0.66, 0.41, 47.39], [7.16, 7.72, 46.68], [6.1, 0.4, 45.85], [0.85, 7.72, 44.98], [7.45, 0.4, 44.34], [8.33, 7.72, 43.46], [0.45, 0.4, 42.58], [7.04, 7.72, 41.98], [6.13, 0.4, 41.09], [0.84, 7.71, 40.21], [7.42, 0.4, 39.61], [8.33, 7.72, 38.72], [0.45, 0.4, 37.84], [7.04, 7.72, 37.24], [6.13, 0.4, 36.35], [0.85, 7.72, 35.47], [7.44, 0.38, 34.83], [8.29, 7.72, 33.92], [0.57, 0.4, 33.12], [7.22, 7.73, 32.42], [5.97, 0.43, 31.66], [1.17, 7.77, 30.63], [3.3, 6.26, 49.1], [3.86, 4.79, 48.14], [5.05, 6.26, 47.39], [2.76, 4.79, 46.68], [1.71, 6.26, 45.85], [5.24, 4.79, 44.98], [3.05, 6.26, 44.34], [3.94, 4.79, 43.46], [4.84, 6.26, 42.58], [2.65, 4.79, 41.98], [1.74, 6.25, 41.09], [5.23, 4.79, 40.21], [3.03, 6.25, 39.61], [3.94, 4.79, 38.72], [4.84, 6.26, 37.84], [2.65, 4.79, 37.24], [1.74, 6.25, 36.35], [5.25, 4.8, 35.47], [3.04, 6.24, 34.83], [4.01, 4.73, 33.9], [4.93, 6.27, 33.11], [2.83, 4.76, 32.31], [1.69, 6.31, 31.65], [5.49, 4.78, 30.68], [7.7, 6.26, 49.1], [8.25, 4.79, 48.14], [0.66, 6.26, 47.39], [7.16, 4.79, 46.68], [6.1, 6.26, 45.85], [0.85, 4.79, 44.98], [7.45, 6.26, 44.34], [8.33, 4.79, 43.46], [0.45, 6.26, 42.58], [7.04, 4.79, 41.98], [6.13, 6.25, 41.09], [0.84, 4.79, 40.21], [7.42, 6.25, 39.61], [8.33, 4.79, 38.72], [0.45, 6.26, 37.84], [7.04, 4.79, 37.24], [6.13, 6.25, 36.35], [0.84, 4.79, 35.46], [7.44, 6.27, 34.82], [8.28, 4.81, 33.99], [0.58, 6.27, 33.08], [7.26, 4.87, 32.43], [6.01, 6.25, 31.64], [1.15, 4.82, 30.55], [3.3, 3.33, 49.1], [3.86, 1.86, 48.14], [5.05, 3.33, 47.39], [2.76, 1.86, 46.68], [1.71, 3.33, 45.85], [5.24, 1.87, 44.98], [3.05, 3.33, 44.34], [3.94, 1.86, 43.46], [4.84, 3.33, 42.58], [2.65, 1.86, 41.98], [1.74, 3.32, 41.09], [5.23, 1.86, 40.21], [3.03, 3.32, 39.61], [3.94, 1.86, 38.72], [4.84, 3.33, 37.84], [2.65, 1.86, 37.24], [1.74, 3.32, 36.35], [5.25, 1.85, 35.49], [3.04, 3.35, 34.82], [4.02, 1.94, 33.96], [4.98, 3.33, 33.19], [2.82, 1.91, 32.47], [1.67, 3.3, 31.75], [5.41, 1.92, 30.74], [7.7, 3.33, 49.1], [8.25, 1.86, 48.14], [0.66, 3.33, 47.39], [7.16, 1.86, 46.68], [6.1, 3.33, 45.85], [0.85, 1.87, 44.98], [7.45, 3.33, 44.34], [8.33, 1.86, 43.46], [0.45, 3.33, 42.58], [7.04, 1.86, 41.98], [6.13, 3.32, 41.09], [0.84, 1.86, 40.21], [7.42, 3.32, 39.61], [8.33, 1.86, 38.72], [0.45, 3.33, 37.84], [7.04, 1.86, 37.24], [6.13, 3.32, 36.35], [0.84, 1.87, 35.46], [7.42, 3.33, 34.82], [8.27, 1.84, 34.01], [0.52, 3.32, 33.1], [7.23, 1.77, 32.46], [6.59, 3.31, 31.35], [1.34, 1.84, 30.61]], "relaxed_positions_A": [[0.8, 2.04, 6.9], [3.03, 1.89, 6.97], [0.29, 3.56, 7.47], [7.35, 1.17, 8.1], [4.99, 1.2, 7.99], [7.48, 3.46, 8.06], [1.29, 4.85, 7.9], [3.2, 3.09, 8.72], [5.71, 5.69, 8.56], [6.62, 4.37, 9.28], [4.61, 6.43, 9.57], [2.23, 4.42, 9.3], [4.48, 2.11, 9.41], [8.44, 0.33, 9.75], [3.15, 5.72, 10.07], [5.65, 3.17, 10.15], [3.62, 1.18, 10.64], [5.22, 7.58, 10.66], [1.28, 3.7, 10.6], [7.58, 5.14, 10.54], [7.53, 7.42, 10.76], [1.32, 1.42, 10.74], [0.0, 4.4, 11.56], [4.39, 8.78, 11.65], [2.99, 5.71, 12.42], [5.78, 3.04, 12.42], [0.77, 5.64, 12.54], [8.02, 3.18, 12.56], [3.18, 7.94, 12.6], [5.58, 0.81, 12.62], [7.55, 7.55, 13.01], [1.23, 1.23, 13.01], [2.2, 8.78, 13.79], [0.0, 2.2, 13.79], [6.59, 0.0, 13.79], [0.0, 6.59, 13.79], [4.39, 4.39, 13.79], [7.55, 1.23, 14.58], [1.23, 7.55, 14.58], [8.0, 5.62, 15.02], [0.79, 3.16, 15.02], [5.62, 8.0, 15.02], [3.16, 0.79, 15.02], [3.04, 3.04, 15.14], [5.74, 5.74, 15.14], [4.39, 0.0, 15.99], [0.0, 4.39, 15.99], [7.43, 1.35, 16.84], [1.35, 7.43, 16.84], [5.18, 1.23, 16.96], [3.6, 7.55, 16.96], [7.55, 3.6, 16.96], [1.23, 5.18, 16.96], [3.16, 3.16, 17.4], [5.62, 5.62, 17.4], [6.59, 4.39, 18.19], [4.39, 6.59, 18.19], [2.2, 4.39, 18.19], [4.39, 2.2, 18.19], [0.0, 0.0, 18.19], [3.16, 5.62, 18.97], [5.62, 3.16, 18.97], [3.6, 1.23, 19.41], [5.18, 7.55, 19.41], [1.23, 3.6, 19.41], [7.55, 5.18, 19.41], [7.43, 7.43, 19.53], [1.35, 1.35, 19.53], [0.0, 4.39, 20.38], [4.39, 0.0, 20.38], [3.04, 5.74, 21.23], [5.74, 3.04, 21.23], [0.79, 5.62, 21.35], [8.0, 3.16, 21.35], [3.16, 8.0, 21.35], [5.62, 0.79, 21.35], [7.55, 7.55, 21.79], [1.23, 1.23, 21.79], [2.2, 8.78, 22.58], [0.0, 2.2, 22.58], [6.59, 0.0, 22.58], [0.0, 6.59, 22.58], [4.39, 4.39, 22.58], [7.55, 1.23, 23.36], [1.23, 7.55, 23.36], [8.01, 5.65, 23.82], [0.78, 3.19, 23.8], [5.58, 7.94, 23.77], [3.18, 0.75, 23.82], [3.02, 3.0, 23.84], [5.79, 5.7, 23.95], [4.4, 8.74, 24.79], [0.03, 4.43, 24.78], [7.49, 1.45, 25.63], [1.22, 7.5, 25.59], [5.21, 1.14, 25.77], [3.56, 7.56, 25.84], [7.56, 3.73, 25.77], [1.27, 5.2, 25.75], [3.29, 3.28, 26.03], [5.71, 5.77, 26.28], [6.7, 4.53, 27.08], [4.21, 6.32, 26.82], [2.18, 4.31, 26.93], [4.44, 2.21, 26.89], [0.31, 0.37, 26.62], [3.25, 5.4, 27.88], [5.61, 3.29, 27.68], [3.53, 1.64, 28.26], [1.22, 3.5, 28.16], [7.71, 5.25, 28.3], [1.4, 1.23, 28.26], [0.04, 4.31, 29.15], [4.11, 3.53, 29.29], [7.87, 3.24, 30.22], [3.31, 0.4, 49.11], [3.87, 7.72, 48.15], [5.06, 0.41, 47.39], [2.77, 7.72, 46.68], [1.72, 0.4, 45.85], [5.25, 7.72, 44.99], [3.06, 0.4, 44.35], [3.94, 7.72, 43.47], [4.85, 0.41, 42.58], [2.65, 7.72, 41.99], [1.75, 0.4, 41.1], [5.24, 7.71, 40.21], [3.04, 0.4, 39.62], [3.94, 7.72, 38.73], [4.85, 0.41, 37.84], [2.65, 7.72, 37.25], [1.75, 0.4, 36.36], [5.23, 7.72, 35.49], [3.03, 0.4, 34.85], [3.87, 7.72, 34.08], [4.92, 0.39, 33.15], [2.85, 7.7, 32.42], [1.74, 0.39, 31.73], [5.44, 7.73, 30.71], [7.7, 0.4, 49.11], [8.26, 7.72, 48.15], [0.67, 0.41, 47.39], [7.16, 7.72, 46.68], [6.11, 0.4, 45.85], [0.86, 7.72, 44.99], [7.45, 0.4, 44.35], [8.33, 7.72, 43.47], [0.45, 0.41, 42.58], [7.04, 7.72, 41.99], [6.14, 0.4, 41.1], [0.84, 7.71, 40.21], [7.43, 0.4, 39.62], [8.33, 7.72, 38.73], [0.45, 0.41, 37.84], [7.04, 7.72, 37.25], [6.14, 0.4, 36.36], [0.84, 7.72, 35.49], [7.43, 0.38, 34.84], [8.29, 7.72, 33.92], [0.58, 0.41, 33.14], [7.22, 7.73, 32.43], [5.97, 0.44, 31.66], [1.15, 7.76, 30.67], [3.31, 6.26, 49.11], [3.87, 4.79, 48.15], [5.06, 6.26, 47.39], [2.77, 4.79, 46.68], [1.72, 6.26, 45.85], [5.25, 4.79, 44.99], [3.06, 6.26, 44.35], [3.94, 4.79, 43.47], [4.85, 6.26, 42.58], [2.65, 4.79, 41.99], [1.75, 6.25, 41.1], [5.24, 4.79, 40.21], [3.04, 6.25, 39.62], [3.94, 4.79, 38.73], [4.85, 6.26, 37.84], [2.65, 4.79, 37.25], [1.75, 6.25, 36.36], [5.24, 4.81, 35.49], [3.02, 6.24, 34.83], [4.01, 4.74, 33.91], [4.93, 6.27, 33.14], [2.83, 4.75, 32.32], [1.69, 6.31, 31.66], [5.48, 4.78, 30.71], [7.7, 6.26, 49.11], [8.26, 4.79, 48.15], [0.67, 6.26, 47.39], [7.16, 4.79, 46.68], [6.11, 6.26, 45.85], [0.86, 4.79, 44.99], [7.45, 6.26, 44.35], [8.33, 4.79, 43.47], [0.45, 6.26, 42.58], [7.04, 4.79, 41.99], [6.14, 6.25, 41.1], [0.84, 4.79, 40.21], [7.43, 6.25, 39.62], [8.33, 4.79, 38.73], [0.45, 6.26, 37.84], [7.04, 4.79, 37.25], [6.14, 6.25, 36.36], [0.83, 4.79, 35.49], [7.44, 6.27, 34.83], [8.28, 4.81, 34.0], [0.59, 6.26, 33.11], [7.24, 4.87, 32.46], [6.01, 6.25, 31.65], [1.14, 4.83, 30.57], [3.31, 3.33, 49.11], [3.87, 1.86, 48.15], [5.06, 3.33, 47.39], [2.77, 1.87, 46.68], [1.72, 3.33, 45.85], [5.25, 1.87, 44.99], [3.06, 3.33, 44.35], [3.94, 1.86, 43.47], [4.85, 3.33, 42.58], [2.65, 1.87, 41.99], [1.75, 3.33, 41.1], [5.24, 1.86, 40.21], [3.04, 3.33, 39.62], [3.94, 1.86, 38.73], [4.85, 3.33, 37.84], [2.65, 1.87, 37.25], [1.75, 3.33, 36.36], [5.24, 1.86, 35.51], [3.03, 3.35, 34.84], [4.01, 1.93, 33.96], [4.98, 3.33, 33.21], [2.81, 1.92, 32.49], [1.65, 3.31, 31.74], [5.41, 1.92, 30.76], [7.7, 3.33, 49.11], [8.26, 1.86, 48.15], [0.67, 3.33, 47.39], [7.16, 1.87, 46.68], [6.11, 3.33, 45.85], [0.86, 1.87, 44.99], [7.45, 3.33, 44.35], [8.33, 1.86, 43.47], [0.45, 3.33, 42.58], [7.04, 1.87, 41.99], [6.14, 3.33, 41.1], [0.84, 1.86, 40.21], [7.43, 3.33, 39.62], [8.33, 1.86, 38.73], [0.45, 3.33, 37.84], [7.04, 1.87, 37.25], [6.14, 3.33, 36.36], [0.83, 1.87, 35.49], [7.42, 3.33, 34.84], [8.28, 1.85, 34.01], [0.53, 3.32, 33.13], [7.22, 1.78, 32.49], [6.57, 3.31, 31.36], [1.34, 1.83, 30.62]], "largest_force_eV_per_A": 0.05}, "notes_on_the_results": {"warnings": ["Ca₄Al₆O₁₃'s bare levels, and so the dipole, are those of its partly filled plane, and may be far from a real surface's. So may the line-up, where the crystals hardly bond.", "The joined cell has rearranged, moving an atom of Ca in Ca₄Al₆O₁₃ by 1.8 Å, and another search could end elsewhere.", "Alone, the slab of Ca₄Al₆O₁₃ has rearranged, moving an atom of Ca by 1.4 Å. Its bare levels are that slab's, and the work is measured against it."]}, "run_times": ["structure search with the learned potential PET-MAD and D3 (259 atoms): 573 s on 16 vCPUs (Intel Xeon).", "r²SCAN+rVV10 potentials and edges of a bulk crystal in our DFT code, 2 runs (6 to 23 atoms): 4 to 21 s each on 16 vCPUs (AMD EPYC, Intel Xeon).", "HSE06 band edges of a bulk crystal in our DFT code, 2 runs (6 to 23 atoms): 6 to 90 s each on 16 vCPUs (AMD EPYC).", "r²SCAN+rVV10 relaxation of a slab in our DFT code, 3 runs (115 to 259 atoms): 94 to 909 s each on 16 vCPUs (Intel Xeon).", "r²SCAN+rVV10 single point of a slab in our DFT code (259 atoms): 485 s on 60 vCPUs (Intel Xeon).", "r²SCAN+rVV10 single point of a slab in our DFT code, 2 runs (115 to 144 atoms): 202 to 209 s each on 16 vCPUs (Intel Xeon)."]}